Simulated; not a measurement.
{"property": "how strain changes a point defect's energies", "host": "wurtzite GaN", "formula": "GaN", "defect": "As on a site of N paired with As on a site of N", "symbol": "As_N–As_N", "method": "Plane-wave PAW DFT, in a supercell of 300 sites with one k-point at Γ, Gaussian smearing of 0.01 eV and no symmetry, at 0 K and without vibrations, dispersion or spin–orbit coupling. Each charge starts from its own lowest site, structure and spin, which a search of many sites, rebonded shapes and random moves had found in r²SCAN and HSE06, without strain and with an older build. HSE06 relaxed the atoms to 0.005 eV/Å without strain, and to 0.01 at each strain of the series. DD-r²SCAN and r²SCAN each moved the atoms again, without strain. Each method has its own lattice and elastic constants, and its cutoff's middle is 510 eV in HSE06, 570 eV in DD-r²SCAN and 570 eV in r²SCAN. DD-r²SCAN is a dielectric-dependent global hybrid on r²SCAN, whose 18.4% of exact exchange is the inverse of r²SCAN's optical permittivity. G₀W₀ gives only the slope of the host's gap, on r²SCAN's orbitals and lattice and among 6×6×2 k-points, and warned that its gap or screening isn't converged. Each relaxed cell was searched for lower electronic states, with an open shell's net spin held. A strained one starts from the unstrained structure and magnetic order, so another form may come lower under strain. Dipoles come from the stress less the perfect supercell's, averaged over the defect's own symmetry. Charged formation energies have Kumagai and Oba's correction, with r²SCAN's static permittivity and its slope in the strain. Their dipoles take the band edge's own slope, in place of the program's estimated offset.", "known_error": "Against measurements, and as a share of their mean size, HSE06 missed the volumes of 12 dopants in Si, Ge, GaAs and diamond by 20% on average, the pressure shifts of 16 levels in Si, Ge, GaAs and InP by 19%, and the traceless dipoles of 6 defects in Si and diamond by 26%, with every clear sign right. Most of those levels' shifts are largely the band's own. No other host was checked, and so no oxide or nitride.", "definitions": "Strain and stress are positive in tension. The conventional cell's a lies along x and its b in the plane of x and y, and tensors are listed as xx, yy, zz, yz, xz and xy. The elastic dipole is minus the formation energy's slope in the strain, with the atoms' chemical potentials fixed. The relaxation volume is that energy's slope in the pressure, where 1 Å³ is 6.24 meV/GPa. It's the crystal's change of volume at a fixed number of sites. An atom's listed neighbours are only its nearest, and may leave out bonds that are over about a tenth longer. A charged defect's values depend on where its electrons go, and have the Fermi level tied to the valence band's top unless they name the conduction band. Where a strain splits either edge, dipoles and slopes take its mean, while the series takes the highest valence state and the lowest conduction one. Under biaxial strain the crystal is a film on the named plane with a free face, and under uniaxial stress a bar along the named direction with free sides, both by linear elasticity. Slopes are for the printed orientation under each equivalent plane or direction. The series takes at each sign the one that lowers the energy most, as if the defect could turn. Each charge is oriented and turned by itself, so the difference of two charges' printed slopes needn't be a level's. The values hold only for the printed form and its copies under the host's symmetry. Any form on an unlike site or along an unlike bond (basal instead of along c, or the reverse) wasn't strained, though it can lie close in energy and have slopes of the other sign.", "notes": [], "host_crystal": {"space_group": "P6_3mc", "a_b_c_Å": {"HSE06": [3.185, 3.185, 5.178], "DD-r²SCAN": [3.171, 3.171, 5.157], "r²SCAN": [3.184, 3.184, 5.184]}, "volume_per_atom_Å3": {"HSE06": 11.37, "DD-r²SCAN": 11.23, "r²SCAN": 11.38}, "bulk_modulus_GPa": {"HSE06": 199, "DD-r²SCAN": 209, "r²SCAN": 196}, "elastic_constants_in_HSE06_GPa": {"C11": 368, "C12": 134, "C13": 96, "C33": 402, "C44": 101, "C66": 117}, "band_gap_eV": {"HSE06": 3.22, "DD-r²SCAN": 3.81, "r²SCAN": 2.37}, "gap_under_pressure_meV_per_GPa": {"HSE06": 38.6, "DD-r²SCAN": 37.6, "r²SCAN": 35.7, "G₀W₀": 46.2}, "dipole_to_add_per_unit_charge_for_the_conduction_band_in_HSE06_eV": [5.9, 5.9, 11.2, 0.0, 0.0, 0.0]}, "states": [{"charge": 2, "net_spin_μB": 0, "structure_in_HSE06": {"point_group_within_0.1_Å": "m", "in_words": "One As has 3 Ga at 2.32 to 2.34 Å, 1 As at 2.51 Å and 1 Ga at 2.53 Å, and lies 0.35 Å from a site of N, which in the perfect crystal has 4 neighbours at a mean 1.95 Å. A second has the same distances. The host's other largest moves are Ga by 0.75 Å, Ga by 0.44 Å, Ga by 0.44 Å and Ga by 0.38 Å.", "nearest_atoms_Å": ["As 1.25 0.00 0.00", "As -1.25 0.00 0.00", "Ga 1.57 -2.12 0.87", "Ga -1.57 -2.12 0.87", "Ga 1.57 0.08 -2.31", "Ga -1.57 0.08 -2.31", "Ga 0.00 1.59 1.16", "Ga -3.34 1.15 0.84", "Ga 3.34 1.15 0.84"]}, "Bader_charges_and_volumes_in_HSE06": "As -0.75 e and 21.4 Å³; As -0.75 e and 21.4 Å³; the perfect host's Ga +1.69 e and 9.1 Å³; the perfect host's N -1.69 e and 13.7 Å³", "elastic_dipole_eV": {"HSE06": [24.2, 49.5, 46.6, -0.9, 0.0, 0.0], "DD-r²SCAN": [25.2, 51.1, 48.1, -0.9, 0.0, 0.0], "r²SCAN": [25.0, 49.4, 46.3, -0.7, 0.0, 0.0]}, "relaxation_volume_Å3": {"HSE06": 32.3, "DD-r²SCAN": 31.8, "r²SCAN": 32.8}, "relaxation_volume_with_the_Fermi_level_at_the_conduction_band_Å3": {"HSE06": 44.7, "DD-r²SCAN": 43.9, "r²SCAN": 44.3}, "slopes_of_the_formation_energy": {"meV_per_%_of_biaxial_strain": {"(0 0 1)": {"HSE06": -514, "DD-r²SCAN": -529, "r²SCAN": -526}}, "meV_per_%_of_strain_under_uniaxial_stress": {"[1 0 0]": {"HSE06": -7, "DD-r²SCAN": -6, "r²SCAN": -16}, "[1 1 0], [0 1 0]": {"HSE06": -258, "DD-r²SCAN": -264, "r²SCAN": -259}}}}, {"charge": 1, "net_spin_μB": 1, "structure_in_HSE06": {"point_group_within_0.04_Å": "m", "in_words": "One As has 4 Ga at 2.28 to 2.34 Å, and lies on a site of N, which in the perfect crystal has 4 neighbours at a mean 1.95 Å. A second has the same distances. The host's other largest moves are Ga by 0.56 Å, Ga by 0.40 Å, Ga by 0.40 Å and Ga by 0.34 Å. The largest moments, in μB, are 0.25 on As and 0.24 on As.", "nearest_atoms_Å": ["As 1.50 0.00 0.00", "As -1.50 0.00 0.00", "Ga 1.57 -2.13 0.83", "Ga -1.57 -2.13 0.83", "Ga 1.58 0.04 -2.29", "Ga -1.58 0.04 -2.29", "Ga 0.00 1.40 1.02", "Ga -3.40 1.10 0.81", "Ga 3.40 1.10 0.81"]}, "Bader_charges_and_volumes_in_HSE06": "As -0.88 e and 21.8 Å³; As -0.88 e and 21.8 Å³", "elastic_dipole_eV": {"HSE06": [32.5, 45.9, 45.7, -0.3, 0.0, 0.0], "DD-r²SCAN": [33.8, 47.4, 47.3, -0.3, 0.0, 0.0], "r²SCAN": [33.0, 45.5, 45.2, -0.2, 0.0, 0.0]}, "relaxation_volume_Å3": {"HSE06": 33.3, "DD-r²SCAN": 32.8, "r²SCAN": 33.6}, "relaxation_volume_with_the_Fermi_level_at_the_conduction_band_Å3": {"HSE06": 39.5, "DD-r²SCAN": 38.9, "r²SCAN": 39.4}, "slopes_of_the_formation_energy": {"meV_per_%_of_biaxial_strain": {"(0 0 1)": {"HSE06": -564, "DD-r²SCAN": -582, "r²SCAN": -572}}, "meV_per_%_of_strain_under_uniaxial_stress": {"[1 0 0]": {"HSE06": -103, "DD-r²SCAN": -106, "r²SCAN": -111}, "[1 1 0], [0 1 0]": {"HSE06": -236, "DD-r²SCAN": -241, "r²SCAN": -234}}}}, {"charge": 0, "net_spin_μB": 0, "structure_in_HSE06": {"point_group_within_0.1_Å": "m", "in_words": "One As has 4 Ga at 2.24 to 2.27 Å, and lies on a site of N, which in the perfect crystal has 4 neighbours at a mean 1.95 Å. A second has the same distances. The host's other largest moves are Ga by 0.41 Å, Ga by 0.36 Å, Ga by 0.36 Å and Ga by 0.32 Å.", "nearest_atoms_Å": ["As 1.64 0.00 0.00", "As -1.64 0.00 0.00", "Ga -3.46 1.06 0.78", "Ga 3.46 1.06 0.78", "Ga 1.58 -2.12 0.79", "Ga -1.58 -2.12 0.79", "Ga 0.00 1.25 0.91", "Ga 1.59 0.02 -2.27", "Ga -1.59 0.02 -2.27"]}, "Bader_charges_and_volumes_in_HSE06": "As -1.03 e and 21.9 Å³; As -1.03 e and 21.9 Å³", "elastic_dipole_eV": {"HSE06": [41.3, 42.6, 44.9, -0.1, 0.0, 0.0], "DD-r²SCAN": [42.8, 43.9, 46.4, -0.1, 0.0, 0.0], "r²SCAN": [41.0, 41.9, 44.2, -0.1, 0.0, 0.0]}, "relaxation_volume_Å3": {"HSE06": 34.6, "DD-r²SCAN": 34.0, "r²SCAN": 34.6}, "slopes_of_the_formation_energy": {"meV_per_%_of_biaxial_strain": {"(0 0 1)": {"HSE06": -624, "DD-r²SCAN": -642, "r²SCAN": -621}}, "meV_per_%_of_strain_under_uniaxial_stress": {"[1 0 0]": {"HSE06": -204, "DD-r²SCAN": -209, "r²SCAN": -203}, "[1 1 0], [0 1 0]": {"HSE06": -216, "DD-r²SCAN": -220, "r²SCAN": -213}}}}], "levels": [{"transition": "(+2/+1)", "above_the_valence_band_eV": {"HSE06": 1.17, "DD-r²SCAN": 1.29, "r²SCAN": 0.56}, "growth_of_its_distance_from_the_valence_band_meV_per_GPa": {"HSE06": 6, "DD-r²SCAN": 6, "r²SCAN": 5}, "growth_of_its_distance_from_the_conduction_band_meV_per_GPa": {"HSE06": 32, "DD-r²SCAN": 31, "r²SCAN": 31}}, {"transition": "(+1/0)", "above_the_valence_band_eV": {"HSE06": 1.35, "DD-r²SCAN": 1.55, "r²SCAN": 0.89}, "growth_of_its_distance_from_the_valence_band_meV_per_GPa": {"HSE06": 8, "DD-r²SCAN": 8, "r²SCAN": 6}, "growth_of_its_distance_from_the_conduction_band_meV_per_GPa": {"HSE06": 31, "DD-r²SCAN": 30, "r²SCAN": 30}}], "agreement_of_the_methods": "Each of the defect's volumes and slopes has 3 methods. Of the 18 that aren't close to zero, they agree on every sign, and their range is a median 3% of the largest size. They agree on the order of the charges' volumes.", "series_in_HSE06": {"hydrostatic_pressure": {"volume_change_%": [-1.5, 0.0, 1.5], "pressure_GPa": [3.09, 0.0, -2.88], "band_gap_eV": [3.341, 3.225, 3.11], "charge_+2": {"change_in_formation_energy_meV": [607, 0, -592], "the_same_at_the_conduction_band_meV": [839, 0, -822], "mean_distance_from_As_to_its_4_nearest_Ga_Å": [2.365, 2.377, 2.389]}, "charge_+1": {"change_in_formation_energy_meV": [628, 0, -612], "the_same_at_the_conduction_band_meV": [744, 0, -727], "mean_distance_from_As_to_its_4_nearest_Ga_Å": [2.292, 2.302, 2.312]}, "charge_0": {"change_in_formation_energy_meV": [653, 0, -636], "mean_distance_from_As_to_its_4_nearest_Ga_Å": [2.25, 2.259, 2.268]}, "(+2/+1)_above_the_valence_band_eV": [1.19, 1.17, 1.15], "(+1/0)_above_the_valence_band_eV": [1.372, 1.347, 1.323]}, "biaxial_strain_on_(0 0 1)": {"strain_%": [-2.0, -1.0, 0.0, 1.0, 2.0], "stress_GPa": [-9.77, -4.71, 0.0, 4.37, 8.4], "volume_change_per_unit_strain": 1.52, "band_gap_eV": [3.321, 3.282, 3.225, 3.094, 2.944], "rise_of_the_valence_top_beyond_its_mean_slope_meV": [15, 4, 0, 62, 137], "charge_+2": {"change_in_formation_energy_meV": [1041, 517, 0, -391, -762], "the_same_at_the_conduction_band_meV": [1233, 631, 0, -653, -1324], "mean_distance_from_As_to_its_4_nearest_Ga_Å": [2.353, 2.365, 2.377, 2.39, 2.404]}, "charge_+1": {"change_in_formation_energy_meV": [1148, 569, 0, -500, -981], "the_same_at_the_conduction_band_meV": [1244, 626, 0, -631, -1262], "mean_distance_from_As_to_its_4_nearest_Ga_Å": [2.284, 2.293, 2.302, 2.312, 2.322]}, "charge_0": {"change_in_formation_energy_meV": [1273, 630, 0, -617, -1219], "mean_distance_from_As_to_its_4_nearest_Ga_Å": [2.241, 2.25, 2.259, 2.268, 2.278]}, "(+2/+1)_above_the_valence_band_eV": [1.277, 1.222, 1.17, 1.061, 0.952], "(+1/0)_above_the_valence_band_eV": [1.471, 1.408, 1.347, 1.229, 1.108]}, "uniaxial_stress_along_[1 0 0]_unless_another_is_named": {"strain_%": [-1.0, 0.0, 1.0], "stress_GPa": [-3.15, 0.0, 3.02], "volume_change_per_unit_strain": 0.52, "band_gap_eV": [3.206, 3.225, 3.166], "rise_of_the_valence_top_beyond_its_mean_slope_meV": [39, 0, 36], "charge_+2": {"direction": ["[1 0 0]", null, "[1 1 0]"], "change_in_formation_energy_meV": [80, 0, -188], "the_same_at_the_conduction_band_meV": [42, 0, -306], "mean_distance_from_As_to_its_4_nearest_Ga_Å": [2.373, 2.377, 2.381]}, "charge_+1": {"direction": ["[1 0 0]", null, "[1 1 0]"], "change_in_formation_energy_meV": [138, 0, -202], "the_same_at_the_conduction_band_meV": [119, 0, -261], "mean_distance_from_As_to_its_4_nearest_Ga_Å": [2.3, 2.302, 2.306]}, "charge_0": {"direction": ["[1 0 0]", null, "[1 1 0]"], "change_in_formation_energy_meV": [203, 0, -217], "mean_distance_from_As_to_its_4_nearest_Ga_Å": [2.256, 2.259, 2.262]}, "(+2/+1)_above_the_valence_band_eV": [1.228, 1.17, 1.156], "(+1/0)_above_the_valence_band_eV": [1.412, 1.347, 1.332]}}, "run_times": ["HSE06 relaxation and search for lower states of the perfect supercell, in the DFT code (300 atoms): 44 s on one H100.", "HSE06 relaxation and search for lower states, in the DFT code, 3 runs (300 atoms): 1,323 to 1,992 s each on 32 vCPUs (AMD EPYC, Intel Xeon).", "HSE06 relaxations and searches for lower states under strain of the perfect supercell, in the DFT code, 4 runs (300 atoms): 83 to 145 s each on one H200.", "HSE06 relaxations and searches for lower states under strain, in the DFT code, 3 runs (300 atoms): 336 to 376 s each on one H100.", "DD-r²SCAN relaxation and search for lower states of the perfect supercell, in the DFT code (300 atoms): 58 s on one H200.", "DD-r²SCAN relaxation and search for lower states, in the DFT code, 3 runs (300 atoms): 67 to 81 s each on one H100.", "r²SCAN relaxation and search for lower states of the perfect supercell, in the DFT code (300 atoms): 103 s on 32 vCPUs (AMD EPYC).", "r²SCAN relaxation and search for lower states, in the DFT code, 3 runs (300 atoms): 146 to 261 s each on 32 vCPUs (Intel Xeon)."]}